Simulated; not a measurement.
{"series": "Adsorption of H2S on the H-ended close-packed faces of group IV, beyond DFT", "what_changes": "the crystal", "about": "These values are gathered from the members' own records, and the series may have further members that aren't given here. A pair of members is compared in the methods that have both. The methods disagree on it if two put it in opposite orders, each by more than any stated margin, and it's otherwise too close to tell if one is within that margin. Signs are counted likewise. A percentage is null where the mean size is within the margin. Agreement between methods doesn't show that they're right.", "quantities": [{"quantity": "adsorption energy, in eV", "methods_and_checks": ["Plane-wave PAW DFT, with one adsorbate in a periodic slab's cell. A learned potential proposed the poses, r²SCAN+rVV10 relaxed the best, and the other functionals took its lowest structure, which they relaxed again on metals and left as it was elsewhere, so another form may be lower in them. Each value is for the lowest structure found in which the adsorbate stays whole, counted from the clean slab and the free adsorbate, and is negative for binding. A member that reacted in every start, or in effect in its lowest structure, is missing. Reactions weren't searched for and no barrier was calculated, so a member with no remark on a lower product may be only metastable too. Members can also differ in their cell, as each one's coverage shows, and unlike surfaces in their slab's thickness and in how fully they're ended. The methods beyond DFT are single points on r²SCAN+rVV10's structures. The RPA takes the whole slab and PBEsol's orbitals, and rSE adds renormalised single excitations. A CCSD(T)-corrected value is RPA+rSE's on the slab, or failing that r²SCAN+rVV10's, plus CCSD(T)'s difference from it on a capped cluster."], "members": [{"member": "diamond(111), with one H on each top C atom", "note": "1.1 per nm²; no bond to the surface; in r²SCAN+rVV10 its class is unchecked against measurements; in CCSD(T) its class is unchecked against measurements", "CCSD(T)-corrected": -0.13, "RPA+rSE": -0.14, "RPA": -0.09, "r²SCAN+rVV10": -0.15, "rev-vdW-DF2": -0.14, "RPBE-D3": -0.15, "HSE06-D3": -0.18, "ωB97M-V": -0.17}, {"member": "4H-SiC(000-1), with one H on each top C atom", "note": "1.0 per nm²; no bond to the surface; in r²SCAN+rVV10 its class is unchecked against measurements; in CCSD(T) its class is unchecked against measurements", "CCSD(T)-corrected": -0.14, "RPA+rSE": -0.15, "RPA": -0.1, "r²SCAN+rVV10": -0.15, "rev-vdW-DF2": -0.15, "RPBE-D3": -0.2, "HSE06-D3": -0.22, "ωB97M-V": -0.17}, {"member": "4H-SiC(0001), with one H on each top Si atom", "note": "1.0 per nm²; no bond to the surface; in r²SCAN+rVV10 its class is unchecked against measurements; in CCSD(T) its class is unchecked against measurements", "CCSD(T)-corrected": -0.11, "RPA+rSE": -0.1, "RPA": -0.08, "r²SCAN+rVV10": -0.11, "rev-vdW-DF2": -0.12, "RPBE-D3": -0.15, "HSE06-D3": -0.18, "ωB97M-V": -0.14}, {"member": "Si(111), with one H on each top Si atom", "note": "0.9 per nm²; no bond to the surface; in r²SCAN+rVV10 its class is unchecked against measurements; in CCSD(T) its class is unchecked against measurements", "CCSD(T)-corrected": -0.13, "RPA+rSE": -0.12, "RPA": -0.09, "r²SCAN+rVV10": -0.12, "rev-vdW-DF2": -0.13, "RPBE-D3": -0.14, "HSE06-D3": -0.18, "ωB97M-V": -0.14}], "agreement": {"margin": 0.05, "all methods": {"on_each_member's_sign": {"agree": 4, "disagree": 0}, "on_each_pair's_order": {"agree": 0, "disagree": 0, "too_close_to_tell": 6}}, "RPA+rSE against CCSD(T)-corrected": {"on_each_member's_sign": {"agree": 4, "disagree": 0}, "on_each_pair's_order": {"agree": 0, "disagree": 0, "too_close_to_tell": 6}, "mean_difference": 0.0, "mean_absolute_difference_as_percent_of_the_mean_size": 7.8, "mean_absolute_difference_in_changes_between_members_as_percent_of_their_mean_size": null}, "RPA against CCSD(T)-corrected": {"on_each_member's_sign": {"agree": 4, "disagree": 0}, "on_each_pair's_order": {"agree": 0, "disagree": 0, "too_close_to_tell": 6}, "mean_difference": 0.0375, "mean_absolute_difference_as_percent_of_the_mean_size": 29.4, "mean_absolute_difference_in_changes_between_members_as_percent_of_their_mean_size": null}, "r²SCAN+rVV10 against CCSD(T)-corrected": {"on_each_member's_sign": {"agree": 4, "disagree": 0}, "on_each_pair's_order": {"agree": 0, "disagree": 0, "too_close_to_tell": 6}, "mean_difference": -0.005, "mean_absolute_difference_as_percent_of_the_mean_size": 7.8, "mean_absolute_difference_in_changes_between_members_as_percent_of_their_mean_size": null}, "rev-vdW-DF2 against CCSD(T)-corrected": {"on_each_member's_sign": {"agree": 4, "disagree": 0}, "on_each_pair's_order": {"agree": 0, "disagree": 0, "too_close_to_tell": 6}, "mean_difference": -0.0075, "mean_absolute_difference_as_percent_of_the_mean_size": 5.9, "mean_absolute_difference_in_changes_between_members_as_percent_of_their_mean_size": null}, "RPBE-D3 against CCSD(T)-corrected": {"on_each_member's_sign": {"agree": 4, "disagree": 0}, "on_each_pair's_order": {"agree": 0, "disagree": 0, "too_close_to_tell": 6}, "mean_difference": -0.0325, "mean_absolute_difference_as_percent_of_the_mean_size": 25.5, "mean_absolute_difference_in_changes_between_members_as_percent_of_their_mean_size": null}, "HSE06-D3 against CCSD(T)-corrected": {"on_each_member's_sign": {"agree": 4, "disagree": 0}, "on_each_pair's_order": {"agree": 0, "disagree": 0, "too_close_to_tell": 6}, "mean_difference": -0.0625, "mean_absolute_difference_as_percent_of_the_mean_size": 49.0, "mean_absolute_difference_in_changes_between_members_as_percent_of_their_mean_size": null}, "ωB97M-V against CCSD(T)-corrected": {"on_each_member's_sign": {"agree": 4, "disagree": 0}, "on_each_pair's_order": {"agree": 0, "disagree": 0, "too_close_to_tell": 6}, "mean_difference": -0.0275, "mean_absolute_difference_as_percent_of_the_mean_size": 21.6, "mean_absolute_difference_in_changes_between_members_as_percent_of_their_mean_size": null}}}]}